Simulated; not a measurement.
{"film": "amorphous In–Zn oxide (In:Zn = 1:2)", "defect": "one added F", "series": "Added F atoms in amorphous In–Zn oxide (In:Zn = 1:2), from site to site", "method": "Plane-wave PAW DFT in our DFT code, at the one k-point (¼, ¼, ¼) and at the film's own fixed lattice. r²SCAN found the structures, with the middle of a smooth cutoff at 330 eV in the searches and then at 540 eV. HSE06, DD-PBE0 and HISS are single points at those structures, at 510 eV. DD-PBE0 has 1/ε∞ = 0.249 of exact exchange, by the film's calculated ε∞, and HISS is a double range-separated hybrid. An even number of electrons was relaxed without spin, and then tested for a lower magnetic state in r²SCAN, but not in the hybrids. \"HSE06, relaxed\" is no single point, but has each structure converged again in HSE06. At each charge DFT relaxed starting structures about the site. Where a first round of those gave a form of the wanted sort, with an even number of electrons, a learned potential proposed more. The lowest form of that sort was taken, which needn't be the lowest in the cell. Where hops were searched, it then settled, step by step, into any lower minimum that it reaches with its charge kept, either over less than 0.2 eV or, if that minimum is no hop away, by a way no higher than its lowest hop. The film wasn't annealed about it. Only the ion F⁻ was searched, between the film's atoms or in the place of an O that it pushes out. The first starts lay within about 3.5 Å of the chosen O, and were followed wherever they relaxed to. A hop moves the defect by over 1.5 Å, or changes which anions are bonded to each other. It keeps its charge all the way, and in r²SCAN has a barrier back of at least 0.15 eV. Ways on which the charge leaves for a band weren't aimed at, and don't count. A move of under 2.5 Å counts only if the ion both loses a metal and gains one. Changing places with an O was hardly searched. A hop may only cross the void that it's in, and leaving that can take several times as much, so the lowest doesn't show how mobile it is. A hop's barrier is r²SCAN's highest saddle over the start, with no zero-point energy or correction for images. Where it has several, those within 0.1 eV of that one were tested too, and some lower ones, as where its prefactor is large. Its rate adds the waiting time over any of them that lengthens the wait by a quarter or more in some method. An untested one may still be the slowest. A rate is along that one way, and counts no time in any minimum but the start. A hop's end may fall further. A single hop may be undone, so these aren't the activation energies of diffusion. Climbing-image nudged elastic bands (NEBs) ran towards the likeliest neighbouring minima. A saddle was sought at each hump, and any that converged was relaxed down both sides, until saddles, or NEBs with no hump, joined the two ends, or a few rounds had run. The lowest hops found are given, with each sort of end in turn. Rates are from harmonic transition-state theory with quantum modes and no thermal expansion, times Skodje and Truhlar's tunnelling factor for a parabolic barrier. A prefactor is one saddle's rate divided by exp(−barrier/kT), so it includes the zero-point energy, which the barrier leaves out. Every method's rate has r²SCAN's prefactor, in which any other mode within 15 cm⁻¹ of zero counts as 15. The modes are the whole cell's, at the lower cutoff. Structures and charges are r²SCAN's. A way that was still unjoined after a few rounds of NEBs was dropped, unless those put it under every joined hop, in which case more were run. In, Ga and Zn count as bonded to O, F or N within 2.65, 2.35 and 2.5 Å, and to Cl within 0.35 more. Two anions are bonded within 2.1 Å, or 2.3 with Cl. A metal's count of O leaves out an added O₂. Its bond to O is broken or made if it passes that length by 0.15 Å on both sides.", "film's_making": "The film is modelled by 7 cubic, periodic and stoichiometric cells of 156 atoms, with no surface and no hydrogen of their own. A learned potential cooled each from a melt, at 10 K/ps from 1,900 to 700 K, at no pressure. 1 more of this film's cells was dropped for beginning to crystallise. r²SCAN relaxed the cells to zero pressure, though a cube keeps a shear stress of about 1 GPa, and aged them: it put a vacancy (neutral, and +2) or a proton at each O, or a hydride beside each metal atom, relaxed, undid that and relaxed again, and kept any form that was over 0.04 eV lower with no O–O or metal–metal bond. A wider search can still find lower ones. A sputtered or ALD film isn't made so, and its structure may differ.", "known_errors": "At 14 sites of seven such defects in two compositions, r²SCAN's search was repeated with about twice the starts and paths. Two, of F and Cl in an O's place, found lower starts and hadn't ended. Of the others' 14 lowest barriers, eight stayed within 0.05 eV, and six fell, by 3 to 23%, so a lower hop is often missed. Converged again in cells four times as large, in r²SCAN at the lower cutoff, 13 barriers moved by 0.06 eV (root mean square; 4% of their mean), and one of them by about 20%. Another, which moves 26 atoms, didn't converge there. At the same structures, 94 r²SCAN barriers, none of them O₂'s, differed in VASP by 0.05 eV (root mean square; 4% of their mean), and the oxide ion's by 9%. Against the RPA at the same structures, 131 barriers of F, Cl, N₂ and the oxide ion differed by 8% in r²SCAN, 4% in HSE06, 5% in DD-PBE0 and 14% in HISS (root mean squares, over their mean of 1.3 eV). These defects' prefactors weren't tested, and nor was the harmonic approximation.", "lab_check": "We know of no measured barrier or rate that is surely this defect's, so these values are unchecked.", "cell": {"atoms": "In24 Zn48 O84", "side_Å": 12.44, "film's_density_g/cm³": 6.17}, "site": "cell 3, site 97, an O that was chosen at random, apart from its cell's others, though its defect then led to a lower form of the cell", "charges": [{"charge": "−1", "start": {"it_is": "a fluoride ion", "its_anions": [{"atom": "F", "its_metals_(and_how_many_O_each_has)": "Zn at 2.07 Å (3 O), In at 2.30 Å (5 O), Zn at 2.32 Å (4 O), In at 2.50 Å (5 O)", "Bader_charge_e": -0.81}]}, "search": "42 relaxations at neighbouring places, 41 NEBs and 36 saddles, some of which may be the same", "hops": [{"hop": "F moves to another place", "its_move_Å": 1.83, "its_metals": {"kept": "Zn2", "lost": "In2", "gained": "Zn"}, "saddles_on_the_way": 2, "film's_change": {"furthest_move": "O by 2.19 Å", "move_over_0.5_Å": "2 O, 1 F and 1 Zn", "bonds_broken": "2 In–O and 2 Zn–O", "bonds_made": "2 In–O and 1 Zn–O"}, "saddle": {"its_unstable_mode_moves_most": "O", "its_anions": [{"atom": "F", "its_metals_(and_how_many_O_each_has)": "Zn at 2.02 Å (3 O), Zn at 2.33 Å (3 O), In at 2.33 Å (5 O), In at 2.58 Å (5 O)", "Bader_charge_e": -0.81}], "moving_O's_metals": "Zn at 1.82 Å (3 O), Zn at 1.91 Å (4 O)", "atoms_within_3.5_Å_of_the_moving_O_xyz": "O 0.00 0.00 0.00; Zn -1.00 1.29 -0.80; Zn -0.54 -1.67 0.74; Zn 0.52 1.63 1.92; O 1.12 2.48 0.29; In 1.83 0.12 -2.04; O 1.26 -2.43 0.93; O -1.58 0.39 -2.48; In -0.82 -1.65 -2.33; Zn 2.44 -1.00 1.39; O 3.00 -0.26 -0.36; O -1.73 -2.49 -0.67; O 1.23 -1.88 -2.18; O 2.26 0.76 2.19; O -1.94 -1.65 2.15", "imaginary_wavenumber_cm⁻¹": 174}, "end": {"it_is": "a fluoride ion", "its_anions": [{"atom": "F", "its_metals_(and_how_many_O_each_has)": "Zn at 1.99 Å (3 O), Zn at 2.03 Å (3 O), Zn at 2.19 Å (4 O)", "Bader_charge_e": -0.8}]}, "end_over_the_start_eV": {"r²SCAN": 0.55, "HSE06": 0.46, "DD-PBE0": 0.47, "HISS": 0.35, "HSE06, relaxed": 0.46}, "barrier_eV": {"r²SCAN": 0.97, "HSE06": 0.98, "DD-PBE0": 0.98, "HISS": 0.95, "HSE06, relaxed": 0.98}, "barrier's_range_across_methods": {"eV": 0.03, "percent_of_their_mean": 3}, "zero-point_change_eV": 0.01, "rates": {"100 °C": {"prefactor_THz": 14.0, "log10_of_the_rate_per_second": {"r²SCAN": 0.1, "HSE06": -0.1, "DD-PBE0": -0.1, "HISS": 0.3, "HSE06, relaxed": -0.2}, "range_in_decades": 0.4}, "250 °C": {"prefactor_THz": 16.0, "log10_of_the_rate_per_second": {"r²SCAN": 3.9, "HSE06": 3.7, "DD-PBE0": 3.8, "HISS": 4.0, "HSE06, relaxed": 3.7}, "range_in_decades": 0.3}, "400 °C": {"prefactor_THz": 17.0, "log10_of_the_rate_per_second": {"r²SCAN": 6.0, "HSE06": 5.9, "DD-PBE0": 5.9, "HISS": 6.1, "HSE06, relaxed": 5.9}, "range_in_decades": 0.2}}}, {"hop": "F moves to another place", "its_move_Å": 4.88, "its_metals": {"kept": "none", "lost": "In2Zn2", "gained": "In2Zn2"}, "saddles_on_the_way": 1, "film's_change": {"furthest_move": "F by 4.88 Å", "move_over_0.5_Å": "1 F and 2 O", "bonds_broken": "3 Zn–O", "bonds_made": "2 Zn–O"}, "saddle": {"its_unstable_mode_moves_most": "F", "its_anions": [{"atom": "F", "its_metals_(and_how_many_O_each_has)": "Zn at 2.00 Å (4 O), Zn at 2.01 Å (3 O)", "Bader_charge_e": -0.81}], "atoms_within_3.5_Å_of_the_moving_F_xyz": "F 0.00 0.00 0.00; Zn -0.53 -1.86 -0.51; Zn 0.61 1.87 0.41; Zn 2.40 -0.74 -0.06; Zn -0.89 1.40 -1.98; O -2.07 1.62 -0.51; O 2.36 1.04 0.75; O 1.37 -2.23 -0.72; O -2.14 -1.57 0.66; O 0.89 2.26 -1.52; Zn -1.42 -0.89 2.41; O -2.51 0.74 2.06; O 2.88 -0.04 -1.92; O -0.35 3.06 1.60", "imaginary_wavenumber_cm⁻¹": 95}, "end": {"it_is": "a fluoride ion", "its_anions": [{"atom": "F", "its_metals_(and_how_many_O_each_has)": "Zn at 2.03 Å (4 O), In at 2.15 Å (5 O), In at 2.28 Å (5 O), Zn at 2.42 Å (4 O)", "Bader_charge_e": -0.8}]}, "end_over_the_start_eV": {"r²SCAN": 0.39, "HSE06": 0.32, "DD-PBE0": 0.32, "HISS": 0.21, "HSE06, relaxed": 0.32}, "barrier_eV": {"r²SCAN": 1.6, "HSE06": 1.59, "DD-PBE0": 1.6, "HISS": 1.71, "HSE06, relaxed": 1.6}, "barrier's_range_across_methods": {"eV": 0.12, "percent_of_their_mean": 7}, "zero-point_change_eV": -0.04, "rates": {"100 °C": {"prefactor_THz": 170.0, "log10_of_the_rate_per_second": {"r²SCAN": -7.4, "HSE06": -7.3, "DD-PBE0": -7.4, "HISS": -8.9, "HSE06, relaxed": -7.4}, "range_in_decades": 1.6}, "250 °C": {"prefactor_THz": 160.0, "log10_of_the_rate_per_second": {"r²SCAN": -1.2, "HSE06": -1.1, "DD-PBE0": -1.2, "HISS": -2.3, "HSE06, relaxed": -1.2}, "range_in_decades": 1.2}, "400 °C": {"prefactor_THz": 160.0, "log10_of_the_rate_per_second": {"r²SCAN": 2.2, "HSE06": 2.3, "DD-PBE0": 2.2, "HISS": 1.4, "HSE06, relaxed": 2.2}, "range_in_decades": 0.9}}}], "barriers_of_the_other_hops_that_were_found,_in_r²SCAN_at_the_lower_cutoff_eV": [1.84, 1.87, 2.04, 2.31, 2.36, 2.49, 2.55, 2.56], "notes": ["While its hops were searched, it settled 0.08 eV under the first search's lowest form, in r²SCAN, and they start from there."]}], "note_on_the_runs": "A run of rough relaxations has up to four, with the time of all and the steps of the longest.", "run_times": ["rough r²SCAN relaxations of a search, in our DFT code, 30 runs (157 atoms): 148 to 1,097 s each on 4 vCPUs (AMD EPYC, AMD EPYC 9755, Intel Xeon).", "rough r²SCAN bands, with their saddles and descents, in our DFT code, 123 runs (157 atoms): 139 to 8,534 s each on 4 vCPUs (AMD EPYC, AMD EPYC 9755, Intel Xeon).", "r²SCAN saddle search and single point, in our DFT code, 2 runs (157 atoms): 165 s each on 8 vCPUs (AMD EPYC).", "single points in HSE06, DD-PBE0, HISS, with the search for lower states, in our DFT code, 4 runs (157 atoms): 36 to 45 s each on one H100.", "HSE06 saddle search and single point, in our DFT code, 2 runs (157 atoms): 24 to 29 s each on one H100.", "r²SCAN relaxation and single point, in our DFT code, 2 runs (157 atoms): 159 to 172 s each on 8 vCPUs (AMD EPYC).", "HSE06 relaxation and single point, in our DFT code, 2 runs (157 atoms): 20 s each on one H100.", "the whole cell's rough r²SCAN force constants, by finite differences, in our DFT code, 3 runs (157 atoms): 160 to 172 s each on one H100."]}